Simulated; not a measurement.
{"series": "Selective deposition: HfCl₄ [hafnium tetrachloride] on a layer of HCOOH [formic acid] on each surface", "what_changes": "the surface", "about": "These values are gathered from the members' own records, and the series may have further members that aren't given here. A pair of members is compared in the methods that have both. The methods disagree on it if two put it in opposite orders, each by more than any stated margin, and it's otherwise too close to tell if one is within that margin. Signs are counted likewise. A percentage is null where the mean size is within the margin. Agreement between methods doesn't show that they're right.", "quantities": [{"quantity": "the whole precursor's adsorption energy on the full layer, in eV", "methods_and_checks": ["Plane-wave PAW DFT on slabs in the DFT code. Learned potentials proposed the structures, r²SCAN+rVV10 converged them, and any other method is a single point on those. Energies have no zero-point terms. Each member has the fastest of its searched reactions, by transition-state theory at 250 °C and 10 Pa, so the sort can change along the series. A product can fall back until its by-product leaves, or until a further step uses it up, which is assumed to take a second. An H atom that splits off an arriving molecule on a metal is assumed not to return. The layer is one packing in a small periodic cell, on an ideal slab, and a missing molecule repeats in every cell. A real layer has a range of gaps, and boundaries and dirt, and can spread aside to make room. A co-reactant can also change it, as by hydrolysing a silane's remaining ligands. So these numbers don't say whether a real film grows. No barrier in a layer has been checked against a measurement. Forty cases on layers were searched again, from another seed and with twice the effort. In r²SCAN+rVV10, 76 bound states moved by 0.06 eV on average (5% of the binding), and three were lower by 0.2 to 0.9 eV. 126 reactions' tops moved by 0.15 eV (13% of their mean distance from the gas's level): 12 were lower by 0.2 to 1.3 eV, and 14 higher by 0.2 to 1.0. So the fastest rate at 250 °C moved over a hundredfold on 17 of 75 faces. Both searches share their potentials and their rules for sites, and can miss the same path. These are calculated steps on ideal slabs, and no forecast of whether or where a film grows, even where the methods agree. A rule that we built on such steps called 22 of 50 published cases of selective deposition rightly (44%), where always saying “no selectivity” gets 25."], "members": [{"member": "amorphous HfO₂ with 6.7 OH per nm²", "r²SCAN+rVV10": -1.28, "rev-vdW-DF2": -1.03, "optB88-vdW": -1.23, "HSE06-D3(BJ)": -1.33, "ωB97M-V": -1.35}, {"member": "amorphous SiO₂ with 4.1 OH per nm²", "r²SCAN+rVV10": -1.29, "rev-vdW-DF2": -1.01, "optB88-vdW": -1.27, "HSE06-D3(BJ)": -1.29, "ωB97M-V": -1.39}, {"member": "amorphous Si₃N₄ with 4.3 NH₂ and 4.3 NH per nm²", "r²SCAN+rVV10": -1.64, "rev-vdW-DF2": -1.37, "optB88-vdW": -1.57, "HSE06-D3(BJ)": -1.67, "ωB97M-V": -1.77}, {"member": "bare Cu(111)", "r²SCAN+rVV10": -1.77, "rev-vdW-DF2": -1.46, "optB88-vdW": -1.7}, {"member": "bare Ru(0001)", "r²SCAN+rVV10": -1.16, "rev-vdW-DF2": -0.71, "optB88-vdW": -0.86}, {"member": "bare W(110)", "r²SCAN+rVV10": -1.64, "rev-vdW-DF2": -1.43, "optB88-vdW": -1.58}], "agreement": {"margin": 0.1, "all methods": {"on_each_member's_sign": {"agree": 6, "disagree": 0}, "on_each_pair's_order": {"agree": 11, "disagree": 0, "too_close_to_tell": 4}}, "rev-vdW-DF2 against r²SCAN+rVV10": {"on_each_member's_sign": {"agree": 6, "disagree": 0}, "on_each_pair's_order": {"agree": 11, "disagree": 0, "too_close_to_tell": 4}, "mean_difference": 0.295, "mean_absolute_difference_as_percent_of_the_mean_size": 20.2, "mean_absolute_difference_in_changes_between_members_as_percent_of_their_mean_size": 31.0}, "optB88-vdW against r²SCAN+rVV10": {"on_each_member's_sign": {"agree": 6, "disagree": 0}, "on_each_pair's_order": {"agree": 13, "disagree": 0, "too_close_to_tell": 2}, "mean_difference": 0.095, "mean_absolute_difference_as_percent_of_the_mean_size": 6.5, "mean_absolute_difference_in_changes_between_members_as_percent_of_their_mean_size": 32.8}, "HSE06-D3(BJ) against r²SCAN+rVV10": {"on_each_member's_sign": {"agree": 3, "disagree": 0}, "on_each_pair's_order": {"agree": 2, "disagree": 0, "too_close_to_tell": 1}, "mean_difference": -0.0267, "mean_absolute_difference_as_percent_of_the_mean_size": 1.9, "mean_absolute_difference_in_changes_between_members_as_percent_of_their_mean_size": 13.9}, "ωB97M-V against r²SCAN+rVV10": {"on_each_member's_sign": {"agree": 3, "disagree": 0}, "on_each_pair's_order": {"agree": 2, "disagree": 0, "too_close_to_tell": 1}, "mean_difference": -0.1, "mean_absolute_difference_as_percent_of_the_mean_size": 7.1, "mean_absolute_difference_in_changes_between_members_as_percent_of_their_mean_size": 16.7}}}, {"quantity": "the energy of the fastest reaction's top on the full layer, from the reactants, in eV"}, {"quantity": "the whole precursor's adsorption energy on the layer with one molecule missing, in eV", "methods_and_checks": ["Plane-wave PAW DFT on slabs in the DFT code. Learned potentials proposed the structures, r²SCAN+rVV10 converged them, and any other method is a single point on those. Energies have no zero-point terms. Each member has the fastest of its searched reactions, by transition-state theory at 250 °C and 10 Pa, so the sort can change along the series. A product can fall back until its by-product leaves, or until a further step uses it up, which is assumed to take a second. An H atom that splits off an arriving molecule on a metal is assumed not to return. The layer is one packing in a small periodic cell, on an ideal slab, and a missing molecule repeats in every cell. A real layer has a range of gaps, and boundaries and dirt, and can spread aside to make room. A co-reactant can also change it, as by hydrolysing a silane's remaining ligands. So these numbers don't say whether a real film grows. No barrier in a layer has been checked against a measurement. Forty cases on layers were searched again, from another seed and with twice the effort. In r²SCAN+rVV10, 76 bound states moved by 0.06 eV on average (5% of the binding), and three were lower by 0.2 to 0.9 eV. 126 reactions' tops moved by 0.15 eV (13% of their mean distance from the gas's level): 12 were lower by 0.2 to 1.3 eV, and 14 higher by 0.2 to 1.0. So the fastest rate at 250 °C moved over a hundredfold on 17 of 75 faces. Both searches share their potentials and their rules for sites, and can miss the same path. These are calculated steps on ideal slabs, and no forecast of whether or where a film grows, even where the methods agree. A rule that we built on such steps called 22 of 50 published cases of selective deposition rightly (44%), where always saying “no selectivity” gets 25."], "members": [{"member": "amorphous HfO₂ with 6.7 OH per nm²", "r²SCAN+rVV10": -1.33, "rev-vdW-DF2": -1.08, "optB88-vdW": -1.27, "HSE06-D3(BJ)": -1.38, "ωB97M-V": -1.38}, {"member": "amorphous SiO₂ with 4.1 OH per nm²", "r²SCAN+rVV10": -1.19, "rev-vdW-DF2": -0.89, "optB88-vdW": -1.05, "HSE06-D3(BJ)": -1.07, "ωB97M-V": -1.25}, {"member": "amorphous Si₃N₄ with 4.3 NH₂ and 4.3 NH per nm²", "r²SCAN+rVV10": -1.58, "rev-vdW-DF2": -1.29, "optB88-vdW": -1.5, "HSE06-D3(BJ)": -1.54, "ωB97M-V": -1.67}, {"member": "bare Cu(111)", "r²SCAN+rVV10": -2.21, "rev-vdW-DF2": -1.85, "optB88-vdW": -2.09}, {"member": "bare Ru(0001)", "r²SCAN+rVV10": -2.11, "rev-vdW-DF2": -1.62, "optB88-vdW": -1.8}, {"member": "bare W(110)", "r²SCAN+rVV10": -1.96, "rev-vdW-DF2": -1.55, "optB88-vdW": -1.75}], "agreement": {"margin": 0.1, "all methods": {"on_each_member's_sign": {"agree": 6, "disagree": 0}, "on_each_pair's_order": {"agree": 13, "disagree": 0, "too_close_to_tell": 2}}, "rev-vdW-DF2 against r²SCAN+rVV10": {"on_each_member's_sign": {"agree": 6, "disagree": 0}, "on_each_pair's_order": {"agree": 13, "disagree": 0, "too_close_to_tell": 2}, "mean_difference": 0.35, "mean_absolute_difference_as_percent_of_the_mean_size": 20.2, "mean_absolute_difference_in_changes_between_members_as_percent_of_their_mean_size": 20.7}, "optB88-vdW against r²SCAN+rVV10": {"on_each_member's_sign": {"agree": 6, "disagree": 0}, "on_each_pair's_order": {"agree": 13, "disagree": 0, "too_close_to_tell": 2}, "mean_difference": 0.153, "mean_absolute_difference_as_percent_of_the_mean_size": 8.9, "mean_absolute_difference_in_changes_between_members_as_percent_of_their_mean_size": 21.2}, "HSE06-D3(BJ) against r²SCAN+rVV10": {"on_each_member's_sign": {"agree": 3, "disagree": 0}, "on_each_pair's_order": {"agree": 3, "disagree": 0}, "mean_difference": 0.0367, "mean_absolute_difference_as_percent_of_the_mean_size": 5.1, "mean_absolute_difference_in_changes_between_members_as_percent_of_their_mean_size": 43.6}, "ωB97M-V against r²SCAN+rVV10": {"on_each_member's_sign": {"agree": 3, "disagree": 0}, "on_each_pair's_order": {"agree": 3, "disagree": 0}, "mean_difference": -0.0667, "mean_absolute_difference_as_percent_of_the_mean_size": 4.9, "mean_absolute_difference_in_changes_between_members_as_percent_of_their_mean_size": 10.3}}}, {"quantity": "the energy of the fastest reaction's top on the layer with one molecule missing, from the reactants, in eV"}]}